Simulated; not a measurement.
{"film": "amorphous InGaZnO₄ of low density (4.75 g/cm³)", "defect": "one H in an oxygen vacancy", "series": "Single H atoms in oxygen vacancies in amorphous InGaZnO₄ of low density (4.75 g/cm³), from site to site", "method": "Plane-wave PAW DFT in our DFT code, at the one k-point (¼, ¼, ¼) and at the film's own fixed lattice. r²SCAN found the structures, with the middle of a smooth cutoff at 330 eV in the searches and then at 540 eV. HSE06, DD-PBE0 and HISS are single points at those structures, at 510 eV. DD-PBE0 has 1/ε∞ = 0.337 of exact exchange, by the film's calculated ε∞, and HISS is a double range-separated hybrid. An even number of electrons was relaxed without spin, and then tested for a lower magnetic state in r²SCAN, but in the hybrids only at saddles with a narrow gap. \"HSE06, relaxed\" is no single point, but has each structure converged again in HSE06. At each charge DFT relaxed starting structures about the site, and for a full shell that stayed there a learned potential proposed more. The lowest form at the site was taken, which needn't be the lowest in the cell. Where hops were searched, it then settled, step by step, into any lower minimum that it reaches with its electrons kept, either over less than 0.2 eV or, if that minimum is no hop away, by a way no higher than its lowest hop. Values are for the settled form unless they say otherwise. Only forms with the H on metal were searched, and a hydroxyl beside trapped electrons may lie lower. Further electrons count as the defect's if a metal within 4.2 Å of the H has a good share of them, so their trap may be a new bond beside it. Some starts at −1 moved metals or an O by 1 to 3 Å to make room for one, and how fast such a form arises is unknown. The learned potential followed up only the first round of those starts, and only where that gave a new or lower form. A hop moves an O or H by over 1.5 Å to another site, or changes what an H is bonded to. It keeps any trapped electrons at every minimum and saddle on its way, and in r²SCAN has a barrier back of at least 0.15 eV. Its barrier is r²SCAN's highest saddle over the start, with no zero-point energy or correction for images. Where it has several, those within 0.1 eV of that one were tested too, and some lower ones, as where its prefactor is large. Its rate adds the waiting time over any of them that lengthens the wait by a quarter or more in some method. An untested one may still be the slowest. A rate is along that one way, and counts no time in any minimum but the start. A hop's end may fall further. A single hop may be undone, so these aren't the activation energies of diffusion. Climbing-image nudged elastic bands (NEBs) ran towards the likeliest neighbouring minima. A saddle was sought at each hump, and any that converged was relaxed down both sides, until saddles, or NEBs with no hump, joined the two ends, or a few rounds had run. The lowest hops found are given, with each sort of end in turn. Rates are from harmonic transition-state theory with quantum modes and no thermal expansion, times Skodje and Truhlar's tunnelling factor for a parabolic barrier. A prefactor is one saddle's rate divided by exp(−barrier/kT), so it includes the zero-point energy, which the barrier leaves out. Every method's rate has r²SCAN's prefactor, in which any other mode within 15 cm⁻¹ of zero counts as 15. The modes are the whole cell's, at the lower cutoff. Structures and charges are r²SCAN's. In, Ga and Zn count as bonded to O within 2.65, 2.35 and 2.5 Å, and to H within 2.45, 2.2 and 2.25. A bond to O is broken or made if it passes that by 0.15 Å on both sides. Coordinates are in Å from the O, the vacant site, the H or the middle of two H.", "film's_making": "The film is modelled by 8 cubic, periodic and stoichiometric cells of 168 atoms, with no surface and no hydrogen of their own. A learned potential cooled each from a melt, at 10 K/ps from 1,900 to 700 K, in a swollen box that it then released, which left it less dense, with wider voids. r²SCAN relaxed the cells to zero pressure, though a cube keeps a shear stress of about 1 GPa, and aged them: it put a vacancy (neutral, and +2) or a proton at each O, or a hydride beside each metal atom, relaxed, undid that and relaxed again, and kept any form that was over 0.04 eV lower with no O–O or metal–metal bond. A wider search can still find lower ones. A sputtered or ALD film isn't made so, and its structure may differ.", "known_errors": "At 34 sites r²SCAN's search was repeated with twice the effort and another seed. Of their 50 lowest barriers, 37 stayed within 0.05 eV. The rest moved by a median of 24%, and three several-fold, mostly as the defect began in another form. At the full cutoff and with opposite finite differences, 12 hops' r²SCAN prefactors moved by 0.08 of a decade (root mean square; 20%), but the harmonic approximation itself wasn't tested. Converged again in cells eight times as large, in r²SCAN at the lower cutoff, 61 barriers moved by 0.10 eV (root mean square; 12% of their mean), and most where the defect rearranges the film widely. Nine more had saddles whose filled level lay over r²SCAN's conduction edge or within 0.3 eV of it, and at least four of those ionised. Even with their electrons kept at the defect, the nine fell by 25% on average (17% in HSE06 at those structures), and two by over 75%. At the same structures, 31 r²SCAN barriers differed in VASP by 0.05 eV (root mean square; 6%). Against the RPA at the same structures, 36 barriers of defects with H were on average 12% lower in r²SCAN, and 7 to 8% in HSE06 and DD-PBE0, while HISS's scattered by 12%. For 24 of bare vacancies, the root mean square difference was 5% in HSE06 and DD-PBE0, 10% in r²SCAN and 14% in HISS.", "lab_check": "We found no measured barrier or rate that is known to be this defect's, so these values are unchecked. Models of films' anneals and transistors' drift that were built on like calculations have missed their tests against measurements.", "cell": {"atoms": "In24 Ga24 Zn24 O96", "side_Å": 13.71, "film's_density_g/cm³": 4.75}, "site": "cell 4, site 166 (GaZn3), an O that was chosen at random, apart from its cell's others", "charges": [{"charge": "+1", "start": {"vacant_O_site_in_the_perfect_film": {"its_metals_(and_how_many_O_each_has)": "Ga at 1.86 Å (4 O), Zn at 1.96 Å (4 O), Zn at 2.00 Å (4 O), Zn at 2.07 Å (4 O)", "Bader_charge_e": -1.29, "electron's_potential_energy_over_the_mean_at_O_eV": -0.28}, "hydrogen_is": "H on metal", "hydrogen": [{"nearest_O_Å": 2.782, "its_metals": "Ga at 1.65 Å (3 O), Zn at 1.88 Å (3 O), Zn at 2.14 Å (3 O)", "Bader_charge_e": -0.46}]}, "search": "48 relaxations at neighbouring places, 48 NEBs and 59 saddles", "hops": [{"hop": "from H on metal to a hydroxyl", "saddles_on_the_way": 3, "H_moves_Å": [2.17], "film's_change": {"furthest_move": "Zn by 1.71 Å", "move_over_0.5_Å": "3 Zn, 4 O and 1 Ga", "bonds_broken": "1 Ga–O and 2 Zn–O", "bonds_made": "1 In–O and 3 Zn–O"}, "saddle": {"its_unstable_mode_moves_most": "H", "hydrogen": [{"nearest_O_Å": 1.489, "its_metals": "Ga at 1.77 Å (3 O), Zn at 1.88 Å (3 O)", "Bader_charge_e": -0.05}], "atoms_within_3.5_Å_of_the_moving_H_xyz": "H 0.00 0.00 0.00; O -0.16 1.13 0.96; Ga 0.80 0.11 -1.57; Zn -0.71 -1.71 -0.30; Zn -2.02 1.32 0.69; O -2.48 -0.80 0.59; O 2.58 -0.23 -1.21; O -1.74 2.11 -1.07; O -0.40 -2.57 1.39; O 0.96 1.92 -2.13; Ga -0.04 2.93 -0.96; Ga -0.17 1.38 2.79; Zn -1.63 -1.43 2.28; O 0.35 -0.31 -3.30", "imaginary_wavenumber_cm⁻¹": 1041}, "end": {"hydrogen_is": "a hydroxyl", "hydrogen": [{"nearest_O_Å": 0.968, "next_O_Å": 2.52, "between_those_O_Å": 3.36, "nearest_O's_metals": "Ga at 1.87 Å (4 O), Zn at 2.07 Å (5 O)", "Bader_charge_e": 0.58}], "trapped_electrons": {"of_the_highest_filled_level": "Ga with 3 O has 21% (and gains 0.67 e), Zn with 2 O has 20% (and gains 0.47 e)", "closest_of_those_metals": "Ga–Zn at 2.49 Å, against 3.29 in the perfect film"}}, "end_over_the_start_eV": {"r²SCAN": -0.04, "HSE06": -0.09, "DD-PBE0": 0.03, "HISS": 0.15, "HSE06, relaxed": -0.1}, "barrier_eV": {"r²SCAN": 1.05, "HSE06": 1.12, "DD-PBE0": 1.31, "HISS": 1.49, "HSE06, relaxed": 1.11}, "barrier's_range_across_methods": {"eV": 0.44, "percent_of_their_mean": 36}, "repeats": [{"method": "r²SCAN in VASP 6.6.1, with its usual PAW potentials (In_d, Ga_d, Zn, O and H), at 600 eV and at the same k-point and structures. Where a filled level lies within 0.5 eV of the conduction edge, the lower of a singlet and a triplet is taken. A charged cell's PBEsol start warns of BRMIX, as it begins from neutral atoms.", "barrier_eV": 0.96}], "zero-point_change_eV": -0.13, "rates": {"100 °C": {"prefactor_THz": 950.0, "log10_of_the_rate_per_second": {"r²SCAN": 0.8, "HSE06": -0.2, "DD-PBE0": -2.7, "HISS": -5.1, "HSE06, relaxed": -0.1}, "range_in_decades": 5.9, "H's_rate_over_D's": 2.6}, "250 °C": {"prefactor_THz": 340.0, "log10_of_the_rate_per_second": {"r²SCAN": 4.4, "HSE06": 3.7, "DD-PBE0": 1.9, "HISS": 0.2, "HSE06, relaxed": 3.8}, "range_in_decades": 4.2, "H's_rate_over_D's": 1.9}, "400 °C": {"prefactor_THz": 230.0, "log10_of_the_rate_per_second": {"r²SCAN": 6.5, "HSE06": 6.0, "DD-PBE0": 4.5, "HISS": 3.2, "HSE06, relaxed": 6.0}, "range_in_decades": 3.3, "H's_rate_over_D's": 1.7}}}, {"hop": "from H on metal to a hydroxyl", "saddles_on_the_way": 1, "H_moves_Å": [3.17], "film's_change": {"furthest_move": "Zn by 0.88 Å", "move_over_0.5_Å": "2 Zn", "bonds_broken": "1 Zn–O"}, "saddle": {"its_unstable_mode_moves_most": "H", "hydrogen": [{"nearest_O_Å": 1.528, "its_metals": "Zn at 1.75 Å (2 O)", "Bader_charge_e": -0.05}], "atoms_within_3.5_Å_of_the_moving_H_xyz": "H 0.00 0.00 0.00; O -0.70 -1.33 -0.29; Zn 1.24 -0.21 1.23; Ga 1.36 1.77 -0.51; Zn 0.09 -0.03 -2.44; Zn -1.16 2.04 1.08; O 0.35 -0.66 2.79; O 1.55 -1.25 -2.13; In 0.75 -2.70 -0.91; O 1.21 1.46 -2.30; O -2.28 0.80 1.92; Zn -2.52 -2.03 -0.22; O 2.90 -1.16 1.01; O 3.05 1.61 0.24", "imaginary_wavenumber_cm⁻¹": 1284}, "end": {"hydrogen_is": "a hydroxyl", "hydrogen": [{"nearest_O_Å": 0.982, "next_O_Å": 1.96, "between_those_O_Å": 2.9, "nearest_O's_metals": "Zn at 1.94 Å (3 O), In at 2.09 Å (4 O)", "Bader_charge_e": 0.63}], "trapped_electrons": {"in_a_bond_whose_level_is_mixed_with_r²SCAN's_highest_valence_state,_or_lies_under_it": "Ga with 3 O (and gains 0.59 e), Zn with 2 O (and gains 0.46 e)", "closest_of_those_metals": "Ga–Zn at 2.49 Å, against 3.29 in the perfect film"}}, "end_over_the_start_eV": {"r²SCAN": -0.56, "HSE06": -0.61, "DD-PBE0": -0.53, "HISS": -0.48, "HSE06, relaxed": -0.62}, "barrier_eV": {"r²SCAN": 1.53, "HSE06": 1.64, "DD-PBE0": 1.82, "HISS": 1.97, "HSE06, relaxed": 1.63}, "barrier's_range_across_methods": {"eV": 0.45, "percent_of_their_mean": 26}, "zero-point_change_eV": -0.11, "rates": {"100 °C": {"prefactor_THz": 2800.0, "log10_of_the_rate_per_second": {"r²SCAN": -5.2, "HSE06": -6.7, "DD-PBE0": -9.1, "HISS": -11.2, "HSE06, relaxed": -6.6}, "range_in_decades": 6.1, "H's_rate_over_D's": 4.1}, "250 °C": {"prefactor_THz": 770.0, "log10_of_the_rate_per_second": {"r²SCAN": 0.2, "HSE06": -0.9, "DD-PBE0": -2.6, "HISS": -4.1, "HSE06, relaxed": -0.8}, "range_in_decades": 4.3, "H's_rate_over_D's": 2.2}, "400 °C": {"prefactor_THz": 480.0, "log10_of_the_rate_per_second": {"r²SCAN": 3.3, "HSE06": 2.4, "DD-PBE0": 1.1, "HISS": -0.1, "HSE06, relaxed": 2.5}, "range_in_decades": 3.4, "H's_rate_over_D's": 1.8}}}, {"hop": "from H on metal to a hydroxyl", "saddles_on_the_way": 2, "H_moves_Å": [2.4], "film's_change": {"furthest_move": "Zn by 2.29 Å", "move_over_0.5_Å": "2 Zn, 2 O and 1 In", "bonds_broken": "1 In–O and 2 Zn–O", "bonds_made": "1 In–O and 3 Zn–O"}, "saddle": {"its_unstable_mode_moves_most": "H", "hydrogen": [{"nearest_O_Å": 1.43, "next_O_Å": 2.76, "between_those_O_Å": 3.11, "nearest_O's_metals": "Ga at 1.89 Å (4 O), Zn at 1.97 Å (4 O), Zn at 2.15 Å (4 O)", "its_metals": "Zn at 1.99 Å (3 O), Ga at 2.17 Å (3 O)", "Bader_charge_e": 0.11}], "atoms_within_3.5_Å_of_the_moving_H_xyz": "H 0.00 0.00 0.00; O -1.21 0.06 0.76; Zn 1.28 -1.52 0.07; Ga 1.74 0.77 -1.04; Zn -0.48 -0.67 2.44; Zn -0.99 2.18 0.96; O 0.87 2.33 1.20; O 0.78 -1.95 1.84; O 0.08 -2.64 -1.22; O -0.71 2.87 -0.84; Ga -3.03 0.56 0.73; O 1.46 0.37 -2.83; Zn 0.61 -1.29 -2.95", "imaginary_wavenumber_cm⁻¹": 1396}, "end": {"hydrogen_is": "a hydroxyl", "hydrogen": [{"nearest_O_Å": 0.968, "next_O_Å": 2.78, "between_those_O_Å": 2.94, "nearest_O's_metals": "Ga at 1.85 Å (4 O), Zn at 1.98 Å (4 O)", "Bader_charge_e": 0.59}], "trapped_electrons": {"of_the_highest_filled_level": "Ga with 3 O has 23% (and gains 0.71 e), Zn with 3 O has 20% (and gains 0.41 e)", "closest_of_those_metals": "Ga–Zn at 2.47 Å, against 3.29 in the perfect film"}}, "end_over_the_start_eV": {"r²SCAN": 0.09, "HSE06": 0.03, "DD-PBE0": 0.1, "HISS": 0.23, "HSE06, relaxed": 0.01}, "barrier_eV": {"r²SCAN": 1.59, "HSE06": 1.68, "DD-PBE0": 1.9, "HISS": 2.13, "HSE06, relaxed": 1.58}, "barrier's_range_across_methods": {"eV": 0.55, "percent_of_their_mean": 31}, "zero-point_change_eV": -0.15, "rates": {"100 °C": {"prefactor_THz": 17000.0, "log10_of_the_rate_per_second": {"r²SCAN": -5.2, "HSE06": -6.5, "DD-PBE0": -9.4, "HISS": -12.5, "HSE06, relaxed": -5.1}, "range_in_decades": 7.4, "H's_rate_over_D's": 5.8}, "250 °C": {"prefactor_THz": 2700.0, "log10_of_the_rate_per_second": {"r²SCAN": 0.1, "HSE06": -0.7, "DD-PBE0": -2.8, "HISS": -5.1, "HSE06, relaxed": 0.2}, "range_in_decades": 5.3, "H's_rate_over_D's": 2.5}, "400 °C": {"prefactor_THz": 1400.0, "log10_of_the_rate_per_second": {"r²SCAN": 3.3, "HSE06": 2.6, "DD-PBE0": 1.0, "HISS": -0.8, "HSE06, relaxed": 3.3}, "range_in_decades": 4.1, "H's_rate_over_D's": 1.9}}, "notes": ["Its prefactor is unusually large, as the modes are much softer at the saddle. The harmonic rate may be too high, or another of its saddles may limit it."]}]}], "note_on_the_runs": "A run of rough relaxations has up to four, with the time of all and the steps of the longest.", "run_times": ["rough r²SCAN relaxations of a search, in our DFT code, 15 runs (168 atoms): 336 to 1,032 s each on 8 vCPUs (AMD EPYC, Intel Xeon).", "rough r²SCAN bands, with their saddles and descents, in our DFT code, 48 runs (168 atoms): 178 to 3,589 s each on 8 vCPUs (AMD EPYC, Intel Xeon).", "r²SCAN saddle search and single point, in our DFT code, 3 runs (168 atoms): 297 to 390 s each on 8 vCPUs (AMD EPYC).", "single points in HSE06, DD-PBE0, HISS, with the search for lower states, in our DFT code, 6 runs (168 atoms): 40 to 56 s each on one H200.", "HSE06 saddle search and single point, in our DFT code, 3 runs (168 atoms): 40 to 54 s each on one H200.", "r²SCAN relaxation and single point, in our DFT code, 3 runs (168 atoms): 229 to 276 s each on 8 vCPUs (AMD EPYC).", "HSE06 relaxation and single point, in our DFT code, 3 runs (168 atoms): 29 to 34 s each on one H200.", "the whole cell's rough r²SCAN force constants, by finite differences, in our DFT code, 4 runs (168 atoms): 184 to 200 s each on one H200."]}